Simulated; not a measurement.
{"material": "P-3m1 La₂O₂S(0001) on R-3m Al₄C₃(0001)", "family": "junctions of semiconductors and insulators", "design": {"substrate": "Al4C3", "film": "La2O2S", "fit": 1}, "method": "One abrupt interface between two stoichiometric slabs in vacuum, at 0 K, with the film strained to the substrate. Indices are on the axes of each space group's standard setting. Each crystal was relaxed beforehand in r²SCAN+rVV10 in VASP. The learned potential PET-MAD ranked its faces and endings, and with D3 chose the arrangement, and but for magnetic metals and some other magnets set the film's thinning and inner displacements and each slab's far face, which DFT holds as they are. r²SCAN+rVV10 in our DFT code (PAW, 480 eV, dipole correction) relaxed up to 6 Å on each side of the interface, and the same atoms of each slab alone, for up to three pairs of endings. The values are those of the pair with the highest work of separation less the cost of its two cuts, which is the potential's less what the bare slabs gain in DFT. Band edges are those of the unstrained bulk crystals in HSE06, plus any spin–orbit shift from r²SCAN in VASP, lined up by the atoms' potentials in each slab's middle, and followed to the interface along any field there.", "check_against_measurements": {"summary": "The valence offsets were compared with published measurements on 103 pairs, whatever face was measured, and the conduction offsets on 40, many of them derived from measured gaps. They were 0.91 and 0.93 eV off (root mean square). Half of the valence offsets were within 0.38 eV, but 19 missed by over 1 eV, and the worst by 3.9 eV. Sorted afterwards, those with a face that is said to be made neutral by a partly filled plane, or with a warning of a field, did no better than predicting no change, and those with a gap of over 6 eV were about 1.2 eV off. The work and the dipole are unchecked. About a fifth of the library was added after this comparison: most of its magnets, ordered alloys and semimetals, every crystal of over 24 atoms, and those with Pr, Nd or a noble gas.", "properties": {"valence offset": {"bar": "missed, with a mean error in a change of 0.92 eV, against a bar of 0.35 and 1.76 for predicting no change", "least_change_taken_as_resolved": "0.95 eV"}, "conduction offset": {"bar": "missed, with a mean error in a change of 0.70 eV, against a bar of 0.35 and 1.42 for predicting no change", "least_change_taken_as_resolved": "0.95 eV"}}}, "known_limit": "Our DFT code often warns that a k-mesh, which is shifted off Γ, lacks the crystal's symmetry. For 107 bulk crystals with that warning, the HSE06 gaps were within 0.1 eV of VASP's. Its effect on the slabs is untested.", "warnings": ["Nothing tests how far the two crystals would react in time, or whether this interface could be grown. Other faces, endings or oxygen contents can give very different values."], "substrate": {"formula": "Al4C3", "space_group": "R-3m", "lattice_lengths_A": [3.33, 3.33, 24.898], "face": "(0001)", "cells_in_the_ending": 1, "outer_planes_before_relaxing": "Al, C at 0.3 Å, Al at 2.2 Å", "on_the_relaxed_bare_face": "each element's outermost atom lies at a depth of 0.0 Å for Al and 0.2 Å for C", "hse06_gap_eV": 2.14, "r2scan_rvv10_gap_without_spin_orbit_coupling_eV": 1.67, "spin_orbit_coupling_included": false, "bare_ionisation_energy_eV": 4.65, "bare_electron_affinity_eV": 2.51}, "film": {"formula": "La2O2S", "space_group": "P-3m1", "lattice_lengths_A": [4.042, 4.042, 6.931], "face": "(0001)", "cells_in_the_ending": 1, "outer_planes_before_relaxing": "O, La at 0.6 Å, S at 2.6 Å", "on_the_relaxed_bare_face": "each element's outermost atom lies at a depth of 0.0 Å for O, 0.7 Å for La and 2.7 Å for S", "note": "The lattice lengths are the unstrained crystal's, and the bare levels the strained film's.", "hse06_gap_eV": 4.08, "r2scan_rvv10_gap_without_spin_orbit_coupling_eV": 3.34, "spin_orbit_coupling_included": true, "bare_ionisation_energy_eV": 5.83, "bare_electron_affinity_eV": 1.75}, "fit": "3 cells of La₂O₂S(0001) on 4 of Al₄C₃(0001), with [01-10] along [1-210], in 38.4 Å² and 129 atoms; the film is strained by −4.9% and −4.9% in the plane and +4.4% along its normal", "values": {"valence_offset_eV": -1.97, "conduction_offset_eV": -0.03, "work_of_separation_J_per_m2": 0.62, "shortest_distance_across_A": 1.99, "interface_dipole_eV": -0.79, "alignment": "between types I and II, as the two conduction edges are nearly level"}, "standard_errors": {}, "definitions": {"valence_offset_eV": "The film's valence edge less the substrate's.", "conduction_offset_eV": "The film's conduction edge less the substrate's.", "work_of_separation_J_per_m2": "The energy to part the interface into two relaxed slabs, with the film still strained.", "shortest_distance_across_A": "The shortest distance between an atom of the substrate and one of the film.", "interface_dipole_eV": "How far joining raises the film's levels against the substrate's, from where a common vacuum level puts them."}, "search": ["the learned potential PET-MAD, with D3's dispersion, relaxed 32 placings, and has a work of separation of 0.72 J/m² for this one", "Al₄C₃ ends, before relaxing and in one cell of its face, in Al, C at 0.3 Å, Al at 2.2 Å", "La₂O₂S ends, before relaxing and in one cell of its face, in O, La at 0.6 Å, S at 2.6 Å"], "other_endings": [], "bonding": "shortest distance across 1.99 Å (O–Al, the film's atom first); contacts within 1.17 times their covalent radii and 0.7 Å of both atoms' shortest: O–Al 5.2 per nm² at 1.99–2.00 Å, La–Al 7.8 per nm² at 3.09–3.73 Å, La–C 5.2 per nm² at 3.20–3.30 Å", "structure": {"cell_A": [[6.661, 0.0, 0.0], [-3.33, 5.768, 0.0], [0.0, 0.0, 60.48]], "symbols": "Al C Al C Al C Al Al C Al C Al C Al Al C Al C Al C Al Al C Al C Al C Al Al C Al C Al C Al Al C Al C Al C Al Al C Al C Al C Al Al C Al C Al C Al Al C Al C Al C Al Al C Al C Al C Al Al C Al C Al C Al Al C Al C Al C Al O La S La O O La S La O O La S La O O La S La O O La S La O O La S La O O La S La O O La S La O O La S La O", "substrate_atoms": 84, "positions_from_the_learned_potential_A": [[-0.0, 1.92, 7.75], [3.33, 5.76, 7.98], [3.33, 5.76, 9.92], [-0.0, 1.92, 10.93], [1.67, 0.96, 11.91], [1.67, 0.96, 13.82], [-0.0, 1.92, 14.16], [1.67, 0.96, 15.98], [0.0, 1.92, 16.31], [0.0, 1.92, 18.23], [1.67, 0.96, 19.22], [1.67, 2.88, 20.21], [1.67, 2.88, 22.12], [1.67, 0.96, 22.46], [3.33, 0.0, 24.28], [1.67, 0.96, 24.61], [1.66, 0.97, 26.52], [-0.01, 0.03, 27.49], [-0.02, 1.93, 28.47], [0.02, 2.07, 30.38], [4.93, 2.91, 30.54], [-1.67, 4.8, 7.75], [4.99, 2.88, 7.98], [5.0, 2.88, 9.92], [-1.67, 4.8, 10.93], [0.0, 3.84, 11.91], [-0.0, 3.85, 13.82], [-1.67, 4.81, 14.16], [-0.0, 3.85, 15.98], [-1.67, 4.81, 16.31], [-1.67, 4.81, 18.23], [-0.0, 3.85, 19.22], [-0.0, 5.77, 20.21], [-0.0, 5.77, 22.12], [-0.0, 3.85, 22.46], [1.67, 2.88, 24.28], [0.0, 3.85, 24.61], [-0.01, 3.86, 26.54], [4.98, 2.89, 27.52], [-1.72, 4.87, 28.56], [-1.8, 4.84, 30.5], [-0.07, 0.19, 30.9], [3.33, 1.92, 7.75], [-0.0, 5.76, 7.98], [0.0, 5.76, 9.92], [3.33, 1.92, 10.93], [5.0, 0.96, 11.91], [5.0, 0.96, 13.82], [3.33, 1.92, 14.16], [5.0, 0.96, 15.98], [3.33, 1.92, 16.31], [3.33, 1.92, 18.23], [5.0, 0.96, 19.22], [5.0, 2.88, 20.21], [5.0, 2.88, 22.12], [5.0, 0.96, 22.46], [6.66, 0.0, 24.28], [5.0, 0.96, 24.61], [5.0, 0.97, 26.5], [-0.01, 5.75, 27.49], [3.38, 1.8, 28.49], [3.36, 1.78, 30.44], [1.77, 2.9, 30.34], [1.66, 4.8, 7.75], [1.66, 2.88, 7.98], [1.67, 2.88, 9.92], [1.67, 4.8, 10.93], [3.33, 3.84, 11.91], [3.33, 3.85, 13.82], [1.67, 4.81, 14.16], [3.33, 3.85, 15.98], [1.67, 4.81, 16.31], [1.67, 4.81, 18.23], [3.33, 3.85, 19.22], [3.33, 5.77, 20.21], [3.33, 5.77, 22.12], [3.33, 3.85, 22.46], [5.0, 2.88, 24.28], [3.33, 3.85, 24.61], [3.33, 3.83, 26.54], [1.68, 2.88, 27.55], [1.68, 4.89, 28.51], [1.71, 4.83, 30.42], [-0.03, 5.57, 30.91], [4.42, 1.01, 52.73], [3.31, 2.93, 52.07], [-1.13, 2.94, 50.05], [4.42, 1.01, 48.03], [3.31, 2.94, 47.34], [4.42, 1.01, 45.52], [3.31, 2.94, 44.83], [-1.13, 2.94, 42.81], [4.42, 1.02, 40.8], [3.31, 2.94, 40.1], [4.42, 1.01, 38.28], [3.31, 2.94, 37.59], [-1.01, 2.94, 35.57], [4.43, 1.07, 33.71], [3.24, 2.96, 33.22], [1.09, 2.93, 52.73], [-0.02, 4.86, 52.07], [2.2, 4.86, 50.05], [1.09, 2.94, 48.03], [-0.02, 4.86, 47.34], [1.09, 2.94, 45.52], [-0.02, 4.86, 44.83], [2.2, 4.86, 42.81], [1.09, 2.94, 40.8], [-0.02, 4.86, 40.1], [1.09, 2.94, 38.28], [-0.02, 4.86, 37.6], [2.16, 4.84, 35.58], [1.06, 2.94, 33.34], [0.01, 5.06, 32.79], [-2.24, 4.85, 52.73], [-0.02, 1.01, 52.07], [2.2, 1.01, 50.05], [-2.24, 4.86, 48.03], [-0.02, 1.02, 47.34], [-2.24, 4.86, 45.52], [-0.02, 1.01, 44.83], [2.2, 1.01, 42.81], [-2.24, 4.86, 40.8], [-0.02, 1.02, 40.1], [-2.24, 4.86, 38.28], [-0.02, 1.01, 37.6], [2.15, 1.04, 35.56], [-2.2, 4.8, 33.66], [-0.09, 0.71, 32.77]], "relaxed_positions_A": [[-0.0, 1.92, 7.75], [3.33, 5.76, 7.98], [3.33, 5.76, 9.92], [0.0, 1.92, 10.93], [1.67, 0.96, 11.91], [1.67, 0.96, 13.82], [0.0, 1.92, 14.16], [1.67, 0.96, 15.98], [0.0, 1.92, 16.31], [0.0, 1.92, 18.23], [1.67, 0.96, 19.22], [1.67, 2.88, 20.21], [1.67, 2.88, 22.12], [1.67, 0.96, 22.46], [3.33, 0.0, 24.28], [1.67, 0.96, 24.61], [1.66, 0.96, 26.52], [-0.01, 0.03, 27.5], [-0.02, 1.94, 28.48], [0.01, 2.07, 30.39], [4.92, 2.9, 30.57], [-1.67, 4.8, 7.75], [4.99, 2.88, 7.98], [5.0, 2.88, 9.92], [-1.67, 4.8, 10.93], [0.0, 3.84, 11.91], [0.0, 3.85, 13.82], [-1.67, 4.81, 14.16], [0.0, 3.85, 15.98], [-1.67, 4.81, 16.31], [-1.67, 4.81, 18.23], [0.0, 3.85, 19.22], [0.0, 5.77, 20.21], [0.0, 5.77, 22.12], [0.0, 3.85, 22.46], [1.67, 2.88, 24.28], [0.0, 3.85, 24.61], [-0.01, 3.87, 26.54], [4.98, 2.89, 27.52], [-1.72, 4.87, 28.58], [-1.79, 4.83, 30.52], [-0.06, 0.18, 30.91], [3.33, 1.92, 7.75], [-0.0, 5.76, 7.98], [0.0, 5.76, 9.92], [3.33, 1.92, 10.93], [5.0, 0.96, 11.91], [5.0, 0.96, 13.82], [3.33, 1.92, 14.16], [5.0, 0.96, 15.98], [3.33, 1.92, 16.31], [3.33, 1.92, 18.23], [5.0, 0.96, 19.22], [5.0, 2.88, 20.21], [5.0, 2.88, 22.12], [5.0, 0.96, 22.46], [6.66, 0.0, 24.28], [5.0, 0.96, 24.61], [5.01, 0.96, 26.51], [-0.01, 5.75, 27.5], [3.37, 1.8, 28.5], [3.35, 1.77, 30.44], [1.76, 2.89, 30.37], [1.66, 4.8, 7.75], [1.66, 2.88, 7.98], [1.67, 2.88, 9.92], [1.67, 4.8, 10.93], [3.33, 3.84, 11.91], [3.33, 3.85, 13.82], [1.67, 4.81, 14.16], [3.33, 3.85, 15.98], [1.67, 4.81, 16.31], [1.67, 4.81, 18.23], [3.33, 3.85, 19.22], [3.33, 5.77, 20.21], [3.33, 5.77, 22.12], [3.33, 3.85, 22.46], [5.0, 2.88, 24.28], [3.33, 3.85, 24.61], [3.33, 3.83, 26.54], [1.68, 2.88, 27.55], [1.68, 4.89, 28.53], [1.72, 4.82, 30.45], [-0.03, 5.58, 30.92], [4.44, 1.0, 52.81], [3.33, 2.93, 52.14], [-1.11, 2.93, 50.12], [4.44, 1.01, 48.1], [3.33, 2.93, 47.41], [4.44, 1.01, 45.59], [3.33, 2.93, 44.9], [-1.11, 2.93, 42.88], [4.44, 1.01, 40.87], [3.33, 2.93, 40.18], [4.44, 1.01, 38.35], [3.33, 2.93, 37.65], [-1.01, 2.93, 35.64], [4.45, 1.04, 33.77], [3.29, 2.94, 33.26], [1.11, 2.93, 52.81], [-0.0, 4.85, 52.14], [2.22, 4.85, 50.12], [1.11, 2.93, 48.1], [0.0, 4.86, 47.41], [1.11, 2.93, 45.59], [0.0, 4.85, 44.9], [2.22, 4.85, 42.88], [1.11, 2.93, 40.87], [0.0, 4.86, 40.18], [1.11, 2.93, 38.35], [0.01, 4.86, 37.66], [2.19, 4.84, 35.64], [1.09, 2.93, 33.38], [0.01, 5.05, 32.84], [-2.22, 4.85, 52.81], [-0.0, 1.0, 52.14], [2.22, 1.01, 50.12], [-2.22, 4.85, 48.1], [0.0, 1.01, 47.41], [-2.22, 4.85, 45.59], [0.0, 1.01, 44.9], [2.22, 1.01, 42.88], [-2.22, 4.86, 40.87], [0.0, 1.01, 40.18], [-2.22, 4.85, 38.35], [0.0, 1.0, 37.66], [2.18, 1.02, 35.64], [-2.18, 4.81, 33.7], [-0.05, 0.75, 32.83]], "largest_force_eV_per_A": 0.026}, "notes_on_the_results": {"warnings": ["In the slab of La₂O₂S, the elements' potentials have shifted from the bulk's by amounts that differ by 0.48 eV, and their mean places its edges."]}, "run_times": ["structure search with the learned potential PET-MAD and D3 (129 atoms): 147 s on 16 vCPUs (Intel Xeon).", "r²SCAN+rVV10 potentials and edges of a bulk crystal in our DFT code, 2 runs (5 to 7 atoms): 5 s each on 16 vCPUs (AMD EPYC).", "HSE06 band edges of a bulk crystal in our DFT code, 2 runs (5 to 7 atoms): 8 to 17 s each on 16 vCPUs (AMD EPYC).", "r²SCAN+rVV10 relaxation of a slab in our DFT code, 3 runs (45 to 129 atoms): 50 to 471 s each on 16 vCPUs (AMD EPYC, Intel Xeon).", "r²SCAN+rVV10 single point of a slab in our DFT code, 3 runs (45 to 129 atoms): 21 to 253 s each on 16 vCPUs (AMD EPYC, Intel Xeon)."]}